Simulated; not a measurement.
{"formula": "RbInI3", "space_group": "P-1", "property": "band gap", "method": {"name": "HSE06, without phonons or spin–orbit coupling, but for the values that name the coupling", "program": "dft", "known_error": "In our tests on 31 oxides and halides of Zn, Cd, Ga, In, Ge, Sn or Sb, HSE06's gap was nearly always narrower than the measured one, by 0.55 eV on average."}, "notes": ["The change that spin–orbit coupling makes to the gap is from HSE06 made self-consistent with it.", "Coordinates of k are in the reciprocal axes of the conventional cell."], "caution": "The crystal's structure or ground state is in some doubt; see the notes after the results.", "structure": {"cell": {"a": 7.399, "b": 8.289, "c": 9.186, "alpha": 104.46, "beta": 97.33, "gamma": 118.83}, "sites": [["Rb", "2i", 0.1332, 0.2751, 0.3189], ["In", "2i", 0.328, 0.4012, 0.8653], ["I", "2i", 0.0793, 0.8045, 0.1007], ["I", "2i", 0.3275, 0.6555, 0.7129], ["I", "2i", 0.3564, 0.1377, 0.6255]], "relaxed_in": "r²SCAN+rVV10", "starting_structure": "a guess, made by putting other elements into another crystal's structure, and relaxing or resizing it with learned potentials"}, "values": {"band_gap_eV": 2.94, "gap_type": "direct", "valence_top_at": "zone-boundary point k = (0, 0, 0.5)", "conduction_bottom_at": "zone-boundary point k = (0, 0, 0.5)", "least_direct_gap_eV": 2.94, "band_gap_with_spin_orbit_eV": 2.81, "least_direct_gap_with_spin_orbit_eV": 2.81}, "ground_state": {"method": "r²SCAN+rVV10", "program": "dft", "energy_above_hull_meV_per_atom": 0, "band_gap_eV": 2.48, "band_gap_with_spin_orbit_eV": 2.36, "magnetic_order": "none"}, "notes_on_the_results": {"notes": ["The remaining notes are on the crystal's structure and ground state.", "Learned potentials relaxed some other structures of this formula and put them higher, and DFT didn't calculate them, so one may still be lower."]}, "run_times": {"this_property": ["HSE06 single point with band energies (10 atoms, 3×3×3 k-mesh, bands at 8 k-points): 27 s on 32 vCPUs (Intel Xeon).", "HSE06 single point with band energies (10 atoms, 8 k-points, bands at 1 k-point): 11 s on 16 vCPUs (Intel Xeon).", "HSE06+SOC single point with band energies (10 atoms, 8 k-points, bands at 1 k-point): 86 s on 32 vCPUs (Intel Xeon).", "Together these used 63 vCPU-minutes."]}}